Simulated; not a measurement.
{"material": "amorphous Si₃₇Sr₃₅Al₁₉Ti₉ oxide", "family": "silicate, aluminate and oxynitride glasses", "design": {"Al": 19, "Mg": 0, "Sr": 35, "La": 0, "Y": 0, "Sc": 0, "Ta": 0, "Ti": 9, "nitrogen": 0}, "nominal_atomic_percent": {"Si": 14.48, "Sr": 13.7, "Al": 7.44, "Ti": 3.52, "O": 60.86}, "method": "One small cell of this glass, which a learned potential quenched from the melt. r²SCAN in the DFT code relaxed the atoms without spin, in a cell whose volume the potential had set, and HSE06 was run on the result. A gap lies between a cell's highest filled and lowest empty levels at Γ, so tail and defect states count. The formation energy is from the elements' crystals and O₂ and N₂ molecules, with no correction. The quench is many orders of magnitude faster than any real melt's, and the glass has no hydrogen or pores, so a deposited film may be denser or lighter. This composition may crystallise or unmix when it is really melted.", "check_against_measurements": "None of these values has been checked against measurements.", "atoms_in_the_cell": {"Al": 6, "O": 50, "Si": 12, "Sr": 11, "Ti": 3}, "shows_crystalline_order": false, "formation_energy_ev_per_atom": -3.153, "r2scan_gap_ev": 4.145, "hse06_gap_ev": 5.467, "relaxation": {"converged": true, "steps": 16, "energy_change_ev": -0.147, "largest_force_left_ev_per_angstrom": 0.044}, "structure_from_the_learned_potential": {"cubic_cell_side_angstrom": 10.622, "positions_angstrom": {"Al": [[6.472, 9.496, 9.581], [6.254, 3.794, 10.09], [10.242, 8.247, 1.253], [6.4, 1.008, 0.661], [5.484, 9.008, 2.084], [2.134, 10.171, 0.754]], "O": [[6.97, 7.065, 4.303], [1.938, 2.346, 8.265], [5.213, 5.093, 0.091], [5.515, 5.256, 2.833], [2.796, 4.937, 6.465], [2.824, 0.809, 1.696], [8.334, 4.99, 2.659], [2.94, 8.624, 0.772], [5.67, 6.187, 6.753], [3.277, 8.19, 7.812], [1.253, 5.851, 4.558], [5.368, 1.525, 2.112], [4.207, 8.723, 3.266], [10.061, 1.25, 10.406], [3.444, 2.982, 3.27], [5.864, 7.335, 1.534], [1.005, 3.297, 5.28], [7.579, 1.203, 4.556], [10.261, 4.507, 0.773], [6.381, 4.213, 8.388], [3.848, 0.613, 4.132], [9.132, 6.09, 8.663], [0.139, 5.144, 6.977], [9.014, 2.16, 7.932], [0.436, 9.845, 1.334], [3.357, 6.165, 1.632], [0.451, 0.14, 7.79], [9.402, 10.351, 3.426], [9.007, 7.788, 2.418], [8.435, 10.262, 7.318], [9.524, 7.427, 6.414], [2.078, 9.276, 4.831], [6.761, 9.596, 3.148], [1.996, 6.583, 9.944], [7.722, 3.657, 0.423], [7.57, 0.242, 9.746], [0.936, 7.178, 1.722], [7.89, 0.969, 1.826], [9.697, 8.143, 10.2], [8.138, 6.182, 0.426], [3.169, 0.27, 7.32], [2.138, 10.553, 9.687], [5.892, 3.59, 5.917], [7.222, 7.943, 9.231], [5.727, 9.889, 0.544], [4.577, 9.297, 5.773], [5.771, 2.137, 10.069], [5.46, 9.791, 8.149], [8.087, 5.077, 6.474], [10.558, 2.089, 2.576]], "Si": [[4.974, 5.902, 1.479], [1.301, 4.815, 5.806], [4.057, 9.493, 7.344], [8.724, 4.74, 1.073], [7.825, 0.166, 3.334], [3.577, 9.641, 4.451], [8.499, 7.123, 9.768], [1.897, 0.757, 8.338], [2.291, 7.144, 0.801], [9.335, 5.964, 7.023], [3.839, 1.526, 2.703], [6.485, 4.791, 6.853]], "Sr": [[6.606, 3.229, 3.518], [7.108, 8.378, 6.351], [0.912, 8.24, 8.361], [0.016, 3.566, 9.195], [3.299, 2.535, 5.828], [1.249, 4.155, 2.68], [4.23, 6.386, 4.717], [6.582, 1.626, 7.627], [0.141, 8.013, 4.294], [9.971, 1.336, 5.447], [3.887, 5.904, 8.496]], "Ti": [[9.907, 0.842, 1.594], [9.238, 0.565, 8.676], [7.507, 6.746, 2.719]]}}, "structure_relaxed_by_dft": {"cubic_cell_side_angstrom": 10.622, "positions_angstrom": {"Al": [[6.461, 9.493, 9.586], [6.279, 3.839, 10.127], [10.328, 8.256, 1.18], [6.425, 1.016, 0.647], [5.527, 9.025, 2.091], [2.177, 10.182, 0.727]], "O": [[7.512, 7.066, 4.381], [1.869, 2.298, 8.24], [5.264, 5.07, 0.291], [5.464, 5.38, 3.065], [2.696, 4.895, 6.527], [2.85, 0.855, 1.638], [8.315, 4.987, 2.605], [3.012, 8.65, 0.791], [5.572, 6.186, 6.622], [3.28, 8.129, 7.706], [1.213, 5.846, 4.607], [5.385, 1.512, 2.133], [4.262, 8.747, 3.269], [10.031, 1.201, 10.337], [3.464, 2.984, 3.282], [5.923, 7.344, 1.609], [0.988, 3.269, 5.227], [7.554, 1.252, 4.5], [10.308, 4.562, 0.78], [6.233, 4.369, 8.433], [3.757, 0.61, 4.122], [9.103, 6.051, 8.683], [0.04, 5.023, 6.966], [8.964, 2.133, 7.89], [0.483, 9.855, 1.307], [3.388, 6.206, 1.712], [0.407, 0.087, 7.739], [9.42, 10.39, 3.474], [9.085, 7.847, 2.316], [8.358, 10.273, 7.268], [9.574, 7.399, 6.489], [2.17, 9.057, 4.823], [6.81, 9.585, 3.161], [2.108, 6.599, 9.964], [7.832, 3.682, 0.304], [7.535, 0.257, 9.706], [0.991, 7.189, 1.704], [7.914, 0.938, 1.786], [9.735, 8.149, 10.133], [8.161, 6.22, 0.426], [3.109, 0.223, 7.295], [2.095, 10.474, 9.643], [5.849, 3.529, 6.01], [7.229, 7.946, 9.222], [5.75, 9.899, 0.554], [4.623, 9.367, 5.772], [5.796, 2.179, 10.079], [5.407, 9.761, 8.181], [8.008, 5.092, 6.52], [0.002, 2.078, 2.418]], "Si": [[5.007, 5.934, 1.64], [1.229, 4.765, 5.817], [4.038, 9.471, 7.325], [8.762, 4.777, 1.036], [7.85, 0.187, 3.316], [3.604, 9.632, 4.447], [8.513, 7.128, 9.762], [1.833, 0.712, 8.314], [2.363, 7.171, 0.824], [9.299, 5.93, 7.051], [3.847, 1.535, 2.692], [6.397, 4.814, 6.851]], "Sr": [[6.535, 3.286, 3.57], [7.102, 8.388, 6.339], [0.941, 8.2, 8.327], [10.561, 3.475, 9.244], [3.262, 2.525, 5.846], [1.262, 4.13, 2.669], [3.838, 6.493, 4.778], [6.518, 1.619, 7.678], [0.046, 8.037, 4.272], [9.887, 1.368, 5.465], [3.932, 5.892, 8.534]], "Ti": [[9.923, 0.823, 1.522], [9.202, 0.527, 8.609], [7.632, 6.8, 2.733]]}}, "run_times": ["a learned potential's quench at 7 K/ps in LAMMPS, 4 melts to a run, 4 runs (401 atoms): 2,803 to 3,144 s each on 4 vCPUs (AMD EPYC, Intel Xeon).", "a learned potential's quench of 6 small cells in LAMMPS (82 atoms): 303 s on 4 vCPUs (AMD EPYC).", "r²SCAN relaxation, 6 runs (79 to 82 atoms): 33 to 73 s each on 16 vCPUs (AMD EPYC, Intel Xeon).", "r²SCAN single point, 6 runs (79 to 82 atoms): 6 to 11 s each on 16 vCPUs (AMD EPYC).", "HSE06 single point, 6 runs (79 to 82 atoms): 14 to 29 s each on 16 vCPUs (AMD EPYC, Intel Xeon)."]}